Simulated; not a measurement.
{"formula": "HgSc(CO3)2", "space_group": "P-1", "property": "effective masses", "method": {"name": "r²SCAN without spin–orbit coupling or phonons, as the bare bands' conductivity masses, averaged over each edge's carriers at 300 K", "program": "The DFT code and BoltzTraP2 26.3.1"}, "notes": ["A carrier's mass is the harmonic mean over directions.", "The distance to the next band is the least at one k-point, among the states within 0.1 eV of the edge.", "Coordinates of k are in the reciprocal axes of the conventional cell.", "The remaining notes are on the crystal's structure and ground state.", "The gap in r²SCAN is typically 20 to 30% too narrow, by our tests."], "caution": "Some of these results are doubtful; see the notes after them.", "structure": {"cell": {"a": 6.165, "b": 6.37, "c": 6.583, "alpha": 74.79, "beta": 88.84, "gamma": 80.32}, "sites": [["Hg", "2i", 0.1175, 0.0887, 0.3479], ["Sc", "2i", 0.3146, 0.3433, 0.7747], ["C", "2i", 0.1992, 0.5942, 0.2893], ["C", "2i", 0.4336, 0.8166, 0.8083], ["O", "2i", 0.0219, 0.627, 0.181], ["O", "2i", 0.238, 0.4331, 0.4565], ["O", "2i", 0.3371, 0.6647, 0.7837], ["O", "2i", 0.3416, 0.0168, 0.7559], ["O", "2i", 0.3413, 0.7225, 0.2322], ["O", "2i", 0.3624, 0.2343, 0.1126]], "relaxed_in": "r²SCAN", "starting_structure": "a guess, made by putting other elements into another crystal's structure, and relaxing or resizing it with learned potentials"}, "values": {"electron_mass_mₑ": 7.2, "electron_masses_by_direction_mₑ": {"at 4° from a": 3.8, "at 10° from [011]": 12, "at 13° from [01−1]": 15}, "electron_density_of_states_mass_mₑ": 10, "effective_density_of_conduction_states_at_300_K_per_cm3": 8.5e+20, "conduction_bottom_at": "near k = (0.39, 0.29, −0.35)", "distance_to_the_next_conduction_band_eV": 1.07, "hole_mass_mₑ": 3.8, "hole_masses_by_direction_mₑ": {"at 9° from a": 1.9, "at 8° from b": 4.9, "at 9° from the normal to the ab plane": 24}, "hole_density_of_states_mass_mₑ": 4.6, "effective_density_of_valence_states_at_300_K_per_cm3": 2.5e+20, "valence_top_at": "zone-boundary point k = (0.5, 0, 0)", "distance_to_the_next_valence_band_eV": 0.28}, "ground_state": {"method": "r²SCAN", "program": "dft", "energy_above_hull_meV_per_atom": 0, "magnetic_order": "none"}, "notes_on_the_results": {"on_the_method": {"known_error": "We have no test on bands as narrow as its electrons' and holes', whose masses depend strongly on the functional, and whose real carriers often hop as small polarons."}}, "run_times": {"this_property": ["r²SCAN single point with band energies, 5 runs (20 atoms, 48 k-points): from 6 s (bands at 32 k-points) to 18 s (bands at 320 k-points) on 16 vCPUs, summing to 69 s.", "r²SCAN single point with band energies (20 atoms, 48 k-points, bands at 1 k-point): 27 s on 4 vCPUs (Intel Xeon).", "BoltzTraP2, band interpolation and Boltzmann transport (20 atoms, 3 bands, 426 irreducible k-points): 7 s on 4 vCPUs (AMD EPYC).", "Together these used 21 vCPU-minutes."]}}